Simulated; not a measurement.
{"series": "Paramagnetic pairs with La on a site of Zr in monoclinic ZrO₂, at the charge +1", "what_changes": "its partner (a small v is a vacancy)", "about": "These values are gathered from the members' own records, and the series may have further members that aren't given here. A pair of members is compared in the methods that have both. The methods disagree on it if two put it in opposite orders, each by more than any stated margin, and it's otherwise too close to tell if one is within that margin. Signs are counted likewise. A percentage is null where the mean size is within the margin. Agreement between methods doesn't show that they're right.", "quantities": [{"quantity": "the principal hyperfine coupling of ¹⁷O, for the shell and along the axis where it's largest in HSE06, in MHz", "methods_and_checks": ["These are calculated by DFT in VASP, in HSE06, a dielectric-dependent PBE0, r²SCAN and PBEsol, all at HSE06's static structure, with no spin–orbit coupling. Even in the hybrids, a small isotropic part can be off by tens of per cent or more for that reason, as each record's tests on radicals show. Each cell has one k-point. For the same spin density a coupling goes as 1/S. Against measured couplings, HSE06's median error in size was 7% for nuclei other than transition-metal guests' own, which passed our check, and 39% for those, which missed it: d³ and d⁵ ions were too small, and the d⁷ and d⁸ ions of Co, Ni and Cu too large."], "members": [{"member": "Cl_O, S = 1/2", "note": "on site 2 of O's 2 kinds (3 Zr at a mean 2.09 Å in the crystal); a small coupling of Zr is rough; never the lowest charge", "HSE06": -287.0, "DD-PBE0": -277.0, "r²SCAN": -310.0, "PBEsol": -200.0}, {"member": "F_O, S = 1/2", "note": "on site 2 of O's 2 kinds (3 Zr at a mean 2.09 Å in the crystal); a small coupling of Zr is rough; perhaps not the lowest state", "HSE06": -221.0, "DD-PBE0": -214.0, "r²SCAN": -231.0, "PBEsol": -174.0}, {"member": "H_i, S = 1/2", "note": "a small coupling of Zr is rough; perhaps not the lowest state", "HSE06": -221.0, "DD-PBE0": -214.0, "r²SCAN": -233.0, "PBEsol": -172.0}, {"member": "N_O, S = 1/2", "note": "on site 2 of O's 2 kinds (3 Zr at a mean 2.09 Å in the crystal); a small coupling of Zr is rough", "HSE06": -60.6, "DD-PBE0": -59.9, "r²SCAN": -70.5, "PBEsol": -55.3}, {"member": "Nb_Zr, S = 1/2", "note": "a small coupling of Zr is rough; perhaps not the lowest state", "HSE06": -229.0, "DD-PBE0": -222.0, "r²SCAN": -241.0, "PBEsol": -182.0}, {"member": "Ta_Zr, S = 1/2", "note": "a small coupling of Zr is rough; perhaps not the lowest state", "HSE06": -250.0, "DD-PBE0": -242.0, "r²SCAN": -265.0, "PBEsol": -194.0}], "agreement": {"margin": 1.0, "all methods": {"on_each_member's_sign": {"agree": 6, "disagree": 0}, "on_each_pair's_order": {"agree": 14, "disagree": 1}}, "DD-PBE0 against HSE06": {"on_each_member's_sign": {"agree": 6, "disagree": 0}, "on_each_pair's_order": {"agree": 14, "disagree": 0, "too_close_to_tell": 1}, "mean_difference": 6.62, "mean_absolute_difference_as_percent_of_the_mean_size": 3.1, "mean_absolute_difference_in_changes_between_members_as_percent_of_their_mean_size": 4.0}, "r²SCAN against HSE06": {"on_each_member's_sign": {"agree": 6, "disagree": 0}, "on_each_pair's_order": {"agree": 14, "disagree": 0, "too_close_to_tell": 1}, "mean_difference": -13.7, "mean_absolute_difference_as_percent_of_the_mean_size": 6.5, "mean_absolute_difference_in_changes_between_members_as_percent_of_their_mean_size": 6.6}, "PBEsol against HSE06": {"on_each_member's_sign": {"agree": 6, "disagree": 0}, "on_each_pair's_order": {"agree": 14, "disagree": 0, "too_close_to_tell": 1}, "mean_difference": 48.6, "mean_absolute_difference_as_percent_of_the_mean_size": 23.0, "mean_absolute_difference_in_changes_between_members_as_percent_of_their_mean_size": 35.7}}}, {"quantity": "the principal hyperfine coupling of ⁹¹Zr, for the shell and along the axis where it's largest in HSE06, in MHz", "methods_and_checks": ["These are calculated by DFT in VASP, in HSE06, a dielectric-dependent PBE0, r²SCAN and PBEsol, all at HSE06's static structure, with no spin–orbit coupling. Even in the hybrids, a small isotropic part can be off by tens of per cent or more for that reason, as each record's tests on radicals show. Each cell has one k-point. For the same spin density a coupling goes as 1/S. Against measured couplings, HSE06's median error in size was 7% for nuclei other than transition-metal guests' own, which passed our check, and 39% for those, which missed it: d³ and d⁵ ions were too small, and the d⁷ and d⁸ ions of Co, Ni and Cu too large."], "members": [{"member": "Cl_O, S = 1/2", "note": "on site 2 of O's 2 kinds (3 Zr at a mean 2.09 Å in the crystal); a small coupling of Zr is rough; never the lowest charge", "HSE06": -16.5, "DD-PBE0": -15.9, "r²SCAN": -15.7, "PBEsol": -12.4}, {"member": "F_O, S = 1/2", "note": "on site 2 of O's 2 kinds (3 Zr at a mean 2.09 Å in the crystal); a small coupling of Zr is rough; perhaps not the lowest state", "HSE06": 18.4, "DD-PBE0": 16.1, "r²SCAN": 13.9, "PBEsol": 11.8}, {"member": "H_i, S = 1/2", "note": "a small coupling of Zr is rough; perhaps not the lowest state", "HSE06": 18.1, "DD-PBE0": 15.9, "r²SCAN": 13.7, "PBEsol": 11.4}, {"member": "N_O, S = 1/2", "note": "on site 2 of O's 2 kinds (3 Zr at a mean 2.09 Å in the crystal); a small coupling of Zr is rough", "HSE06": -22.0, "DD-PBE0": -21.4, "r²SCAN": -20.9, "PBEsol": -24.0}, {"member": "Nb_Zr, S = 1/2", "note": "a small coupling of Zr is rough; perhaps not the lowest state", "HSE06": 18.1, "DD-PBE0": 16.7, "r²SCAN": 14.3, "PBEsol": 12.0}, {"member": "Ta_Zr, S = 1/2", "note": "a small coupling of Zr is rough; perhaps not the lowest state", "HSE06": 10.2, "DD-PBE0": 9.21, "r²SCAN": 8.24, "PBEsol": 5.95}], "agreement": {"margin": 1.0, "all methods": {"on_each_member's_sign": {"agree": 6, "disagree": 0}, "on_each_pair's_order": {"agree": 12, "disagree": 0, "too_close_to_tell": 3}}, "DD-PBE0 against HSE06": {"on_each_member's_sign": {"agree": 6, "disagree": 0}, "on_each_pair's_order": {"agree": 12, "disagree": 0, "too_close_to_tell": 3}, "mean_difference": -0.948, "mean_absolute_difference_as_percent_of_the_mean_size": 7.8, "mean_absolute_difference_in_changes_between_members_as_percent_of_their_mean_size": 7.4}, "r²SCAN against HSE06": {"on_each_member's_sign": {"agree": 6, "disagree": 0}, "on_each_pair's_order": {"agree": 12, "disagree": 0, "too_close_to_tell": 3}, "mean_difference": -2.13, "mean_absolute_difference_as_percent_of_the_mean_size": 16.0, "mean_absolute_difference_in_changes_between_members_as_percent_of_their_mean_size": 14.5}, "PBEsol against HSE06": {"on_each_member's_sign": {"agree": 6, "disagree": 0}, "on_each_pair's_order": {"agree": 12, "disagree": 0, "too_close_to_tell": 3}, "mean_difference": -3.59, "mean_absolute_difference_as_percent_of_the_mean_size": 28.8, "mean_absolute_difference_in_changes_between_members_as_percent_of_their_mean_size": 22.2}}}]}